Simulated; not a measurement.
{"series": "Adsorption of the hydrogen halides on bare C54-TiSi₂(001), beyond DFT", "what_changes": "the halogen", "about": "These values are gathered from the members' own records, and the series may have further members that aren't given here. A pair of members is compared in the methods that have both. The methods disagree on it if two put it in opposite orders, each by more than any stated margin, and it's otherwise too close to tell if one is within that margin. Signs are counted likewise. A percentage is null where the mean size is within the margin. Agreement between methods doesn't show that they're right.", "quantities": [{"quantity": "adsorption energy, in eV", "methods_and_checks": ["Plane-wave PAW DFT, with one adsorbate in a periodic slab's cell. A learned potential proposed the poses, r²SCAN+rVV10 relaxed the best, and the other functionals took its lowest structure, which they relaxed again on metals and left as it was elsewhere, so another form may be lower in them. Each value is for the lowest structure found in which the adsorbate stays whole, counted from the clean slab and the free adsorbate, and is negative for binding. A member that reacted in every start, or in effect in its lowest structure, is missing. Reactions weren't searched for and no barrier was calculated, so a member with no remark on a lower product may be only metastable too. Members can also differ in their cell, as each one's coverage shows, and unlike surfaces in their slab's thickness and in how fully they're ended. The methods beyond DFT are single points on r²SCAN+rVV10's structures. The RPA takes the whole slab and PBEsol's orbitals, and rSE adds renormalised single excitations. A CCSD(T)-corrected value is RPA+rSE's on the slab, or failing that r²SCAN+rVV10's, plus CCSD(T)'s difference from it on a capped cluster."], "members": [{"member": "HF", "note": "0.6 per nm²; F bonded to the surface's Ti at 2.19 Å; counted from a metastable form of the clean slab; in r²SCAN+rVV10 its class is unchecked against measurements; in RPA its class is unchecked against measurements", "RPA": -0.42, "r²SCAN+rVV10": -0.73, "rev-vdW-DF2": -0.64, "optB88-vdW": -0.71, "RPBE": -0.36}, {"member": "HCl", "note": "0.6 per nm²; Cl bonded to the surface's Ti at 2.65 Å; counted from a metastable form of the clean slab; in r²SCAN+rVV10 its class is unchecked against measurements; its own record has a doubt; in RPA its class is unchecked against measurements. ", "RPA": -0.38, "r²SCAN+rVV10": -0.54, "RPBE": -0.12}], "agreement": {"margin": 0.05, "all methods": {"on_each_member's_sign": {"agree": 2, "disagree": 0}, "on_each_pair's_order": {"agree": 0, "disagree": 0, "too_close_to_tell": 1}}, "r²SCAN+rVV10 against RPA": {"on_each_member's_sign": {"agree": 2, "disagree": 0}, "on_each_pair's_order": {"agree": 0, "disagree": 0, "too_close_to_tell": 1}, "mean_difference": -0.235, "mean_absolute_difference_as_percent_of_the_mean_size": 58.8, "mean_absolute_difference_in_changes_between_members_as_percent_of_their_mean_size": null}, "RPBE against RPA": {"on_each_member's_sign": {"agree": 2, "disagree": 0}, "on_each_pair's_order": {"agree": 0, "disagree": 0, "too_close_to_tell": 1}, "mean_difference": 0.16, "mean_absolute_difference_as_percent_of_the_mean_size": 40.0, "mean_absolute_difference_in_changes_between_members_as_percent_of_their_mean_size": null}}}]}